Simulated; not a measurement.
{"formula": "CeGd4P5", "space_group": "C2/m", "property": "magnetic ground state among collinear orders", "method": {"name": "r²SCAN", "program": "dft", "known_error": "On compounds of Ce, Yb and the actinides in our tests, it told rightly whether a magnet has a net moment or is an antiferromagnet in 29 of 41, and gave moments to 30 of 43 that have no magnetic order. Its competing phases and elements may have used any of our builds. Put on one zero, their energies agreed within 0.13 meV per atom in nine of ten, but about one magnetic run in fifty ended in another state."}, "notes": ["The moments are spins alone, and a site's is that within a sphere whose radius is about 0.4 of its atom's shortest bond.", "A label such as Gd1 counts that element's sites, in the structure's order.", "r²SCAN leaves the 4f electron of trivalent Ce at the Fermi level, which can make an insulator a metal. A partly filled 4f shell has several states in r²SCAN, and a calculation can end in one that is up to 0.1 eV per atom above the lowest.", "r²SCAN can give a metal moments that are too large, or that the real one lacks, and can choose the wrong order.", "The moment on Ce is the spin alone, without the orbital moment, which opposes the spin and is usually larger."], "caution": "Some of these results are doubtful; see the notes after them.", "structure": {"cell": {"a": 13.536, "b": 4.082, "c": 9.998, "beta": 119.49}, "sites": [["Ce", "2a", 0, 0, 0], ["Gd", "4i", 0.1999, 0, 0.7974], ["Gd", "4i", 0.4004, 0, 0.5989], ["P", "2c", 0, 0, 0.5], ["P", "4i", 0.2008, 0, 0.3021], ["P", "4i", 0.3986, 0, 0.101]], "relaxed_in": "r²SCAN", "starting_structure": "a guess, made by putting other elements into another crystal's structure, and relaxing or resizing it with learned potentials"}, "values": {"magnetic_order": "antiferromagnetic", "kind_of_order_is_decided_in_this_method": false, "net_moment_μB_per_formula_unit": 0.0, "site_moments_μB": {"Ce": [0.76, -0.76], "Gd1": [7.02, -7.02], "Gd2": [7.02, -7.02]}, "list_of_orders": [{"order": "the ground state's order (spins opposed in none of the Gd1–Gd2 pairs at 4.05 Å, all of the Gd2–Gd2 pairs at 4.05 Å, all of the Gd1–Gd2 pairs at 4.08 Å, all of the Ce–Gd1 pairs at 4.08 Å and half of the Gd2–Gd2 pairs at 4.09 Å)", "energy_meV_per_magnetic_atom": -3.8}, {"order": "spins opposed in all of the Gd1–Gd2 pairs at 4.05 Å, all of the Gd2–Gd2 pairs at 4.05 Å, 1/3 of the Gd1–Gd2 pairs at 4.08 Å, none of the Ce–Gd1 pairs at 4.08 Å and none of the Gd2–Gd2 pairs at 4.09 Å", "energy_meV_per_magnetic_atom": -3.8}, {"order": "spins opposed in none of the Gd1–Gd2 pairs at 4.05 Å, none of the Gd2–Gd2 pairs at 4.05 Å, 1/3 of the Gd1–Gd2 pairs at 4.08 Å, none of the Ce–Gd1 pairs at 4.08 Å and half of the Gd2–Gd2 pairs at 4.09 Å", "energy_meV_per_magnetic_atom": -3.3}, {"order": "Ce opposed to Gd (spins opposed in none of the Gd1–Gd2 pairs at 4.05 Å, none of the Gd2–Gd2 pairs at 4.05 Å, none of the Gd1–Gd2 pairs at 4.08 Å, all of the Ce–Gd1 pairs at 4.08 Å and none of the Gd2–Gd2 pairs at 4.09 Å)", "energy_meV_per_magnetic_atom": -0.8}, {"order": "parallel spins", "energy_meV_per_magnetic_atom": 0}]}, "ground_state": {"method": "r²SCAN", "program": "dft", "energy_above_hull_meV_per_atom": 0}, "notes_on_the_results": {"notes": ["By their coarse meshes of k-points, the list's energies can be several meV off.", "The magnetic order is undecided, since the lowest states are too close to rank with confidence. One of them has a net moment of 0.7 μB per formula unit, and the values are for another. Spins are opposed in all of the Gd2–Gd2 pairs at 4.05 Å and in all of the Gd1–Gd2 pairs at 4.08 Å. The spins form alternating (001) layers, 1.8 Å apart.", "This is the lowest state found from 31 collinear starts. The list's distances and energies, per Ce or Gd atom, are from rougher runs with fewer k-points, on the structure relaxed from parallel spins. With the full k-points, and relaxed only where that promised a gain, this state lies 3.5 meV per Ce or Gd atom below parallel spins. Relaxing this order promised next to no gain, so its structure is the one to which the parallel start relaxed. The list leaves out further states, from −3.1 up."]}}